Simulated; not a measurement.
{"property": "nucleation of a metal on a surface: a small cluster, flat against heaped", "metal": "Mo", "atoms": 2, "substrate": "graphene", "series": ["Mo clusters on graphene, by the number of atoms", "Clusters of 2 atoms on graphene, by the metal", "Clusters of 2 Mo atoms, by the substrate"], "slab": "It's one free-standing layer. Its cell has 50 atoms.", "method": "Plane-wave PAW DFT, with a dipole correction, a 4×4 k-mesh and 0.05 eV of Gaussian smearing, from which the energies are extrapolated to none. r²SCAN+rVV10 (cutoff 450 eV) chose the structures. PBEsol (420 eV) and rev-vdW-DF2 (420 eV) relaxed those again wherever they give a value, with no wider search. Each of these has its own lattice constant. In the DFT code each final energy had a search for lower electronic states with collinear spins, which doesn't try every magnetic order. There is no spin–orbit, zero-point or thermal term, and no vibrations were calculated. The free atom is in each method's lowest state, which needn't be the real atom's.", "search": "The learned potentials PET-MAD-S v1.6.0 and PET-OMat-S v1.0.0 (with D3) and a third one relaxed 350 random, grown and altered starts, and any that split or came within 4.3 Å of its periodic image was dropped. r²SCAN+rVV10 at 450 eV on a 2×2 k-mesh shifted off Γ began to relax 13 of their low structures, and went on with 8, of which 4 had the full settings. A potential also chose some of the relaxations' steps, but every structure here ends on DFT's own forces (at most 0.06 eV/Å, or 0.08 in the other relaxed methods). In PBEsol and rev-vdW-DF2 the lone adatom is a lower one, at another site or spin than the one that is printed, from a separate search for its diffusion in the same cell. The clusters had no such search, so that is left out of the agreement on the binding's sign.", "definitions": "A cluster is heaped if an atom sits on top of others, or stands over 1.2 Å above one and clearly further from the slab, so an upright one counts. Any other is called flat, and can be tilted, puckered or even three-dimensional. Either may be a saddle. One under which a bond of the slab has parted counts apart, as reacted. Reactions, alloying and defects weren't searched for. But for their difference, the energies are of the lower of flat and heaped, and a positive binding is a gain.", "known_errors": "This method missed our own marks against measurements. In r²SCAN+rVV10, dimers' binding on metals had a median error of 47% (0.09 eV; always guessing the measured median gives 34%), too strong in 6 of 14, with the right sign in 10 of 11 changes over 0.1 eV. Lone atoms' binding, nearly all on metals, had a median error of 26% (0.53 eV; always guessing the measured median gives 15%), too strong in 21 of 26, with the right sign in 48 of 62 changes over 0.1 eV. Whether the flat cluster of six is the lower gave the observed wetting in 50 of 59 pairs, and wrongly said 'wets' in 9 and 'does not wet' in 0, while guessing that metals alone are wetted gets 50. No nitride, silica or passivated face was among these. A search of twice the effort from another seed, on 25 random pairs of this sort, ended over 0.1 eV lower for 8 of 129 structures and as much higher for 1 (by at most 1.2 eV, or 11% of that one's binding against free atoms). It found 6 forms that the first hadn't, and missed 3. With a denser mesh (and a metal one layer thicker) or a wider sheet, the binding per atom of 12 clusters of four against free atoms moved by at most 0.09 eV (2%). Heaped less flat moved by at most 0.11 eV (10% of its mean size), but for one case whose new search missed the lowest heap, by 2.0 eV.", "doubts": ["Some of these results are doubtful; see the notes after them."], "energies_eV": {"heaped less flat, for the whole cluster (positive if flat is lower)": {"r²SCAN+rVV10": -0.04, "PBEsol": 0.12, "rev-vdW-DF2": -0.06}, "binding per atom, against lone adatoms": {"r²SCAN+rVV10": 1.28, "PBEsol": 1.82, "rev-vdW-DF2": 1.99}, "binding of the last atom, against a lone adatom": {"r²SCAN+rVV10": 2.56, "PBEsol": 3.63, "rev-vdW-DF2": 3.98}, "energy per atom over the bulk metal": {"r²SCAN+rVV10": 4.42, "PBEsol": 4.5, "rev-vdW-DF2": 4.29}, "binding per atom, against free atoms": {"r²SCAN+rVV10": 1.57, "PBEsol": 2.62, "rev-vdW-DF2": 2.47}}, "agreement_on_the_sign": {"heaped less flat, for the whole cluster (positive if flat is lower)": "the methods disagree"}, "structures_in_r²SCAN+rVV10": {"surface_cell_ang": [[12.27, 0.0], [6.14, 10.63]], "flat": {"shape": "a line", "raised_atoms": 0, "distances_between_neighbours_ang": [2.05], "each_atom's_nearest_in_the_slab_ang": ["C 2.31, C 2.31", "C 2.45, C 2.45"], "heights_over_the_clean_slab's_highest_atom_but_H_ang": [2.27, 2.36], "largest_move_of_a_slab_atom_but_H_ang": 0.08, "bader_charge_e": 0.77, "atoms'_Hirshfeld_moments_muB": [1.3, -2.5], "moment_of_the_cell_muB": -1.3, "work_function_eV": 3.79, "binding_within_the_cluster_lifted_off_and_frozen_eV": 2.57, "binding_of_that_frozen_cluster_to_the_slab_eV": 0.53, "distance_to_its_periodic_image_ang": 10.2, "atoms_from_its_middle_ang": ["Mo 0.51 0.89 -0.04", "Mo -0.51 -0.89 0.04"], "nearest_slab_atoms_ang": ["C -0.05 1.34 -2.24", "C 1.20 0.62 -2.23", "C -1.28 -0.79 -2.28", "C -0.03 -1.51 -2.28", "C -1.29 0.63 -2.31", "C 1.20 -0.81 -2.31", "C -0.04 2.77 -2.27", "C 2.43 1.34 -2.27", "C -2.51 -1.50 -2.29", "C -0.04 -2.93 -2.29"]}, "heaped": {"shape": "a line", "raised_atoms": 1, "distances_between_neighbours_ang": [2.03], "each_atom's_nearest_in_the_slab_ang": ["C 3.87", "C 2.56, C 2.56, C 2.87, C 2.88"], "heights_over_the_clean_slab's_highest_atom_but_H_ang": [3.7, 2.43], "largest_move_of_a_slab_atom_but_H_ang": 0.03, "bader_charge_e": 0.26, "atoms'_Hirshfeld_moments_muB": [-2.6, 2.2], "moment_of_the_cell_muB": -0.2, "work_function_eV": 4.24, "binding_within_the_cluster_lifted_off_and_frozen_eV": 2.58, "binding_of_that_frozen_cluster_to_the_slab_eV": 0.55, "distance_to_its_periodic_image_ang": 10.8, "atoms_from_its_middle_ang": ["Mo 0.40 0.68 0.63", "Mo -0.40 -0.68 -0.63"], "nearest_slab_atoms_ang": ["C 0.49 -0.55 -3.03", "C -0.74 0.16 -3.03", "C 0.49 -1.98 -3.04", "C -1.97 -0.56 -3.04", "C -0.74 -2.69 -3.05", "C -1.97 -1.98 -3.05", "C 1.72 0.16 -3.06", "C -0.74 1.58 -3.06"]}}, "lone_adatom": {"binding_against_the_free_atom_eV": {"r²SCAN+rVV10": 0.29, "PBEsol": 0.8, "rev-vdW-DF2": 0.48}, "in_r²SCAN+rVV10": {"each_atom's_nearest_in_the_slab_ang": ["C 2.58, C 2.68"], "heights_over_the_clean_slab's_highest_atom_but_H_ang": [2.57], "largest_move_of_a_slab_atom_but_H_ang": 0.06, "bader_charge_e": 0.25, "atoms'_Hirshfeld_moments_muB": [5.4], "moment_of_the_cell_muB": 6.0, "work_function_eV": 4.17}}, "free_atom's_unpaired_electrons": {"r²SCAN+rVV10": 6.0, "PBEsol": 6.0, "rev-vdW-DF2": 6.0}, "bulk_metal_cohesive_energy_eV": {"r²SCAN+rVV10": 5.99, "PBEsol": 7.12, "rev-vdW-DF2": 6.76}, "clean_slab_in_r²SCAN+rVV10": {"work_function_eV": 4.27}, "notes_on_the_results": {"doubts": ["The program questioned the state or energy of the flat cluster in PBEsol (reoriented_spins)."]}, "run_times": ["relaxations with a learned potential, and not DFT, 6 runs (51 to 52 atoms): 1 to 11 s each on one shared H100.", "search for a cluster's structures on the learned potential PET-MAD-S v1.6.0, 2 runs (51 to 52 atoms): 59 to 252 s each on 8 vCPUs (AMD EPYC, Intel Xeon).", "search for a cluster's structures on the learned potential PET-OMat-S v1.0.0, 2 runs (51 to 52 atoms): 69 to 229 s each on 8 vCPUs (AMD EPYC, Intel Xeon).", "r²SCAN+rVV10 points of a first look at a cluster, in the DFT code, 9 runs (51 to 52 atoms): 52 to 105 s each on 8 vCPUs (AMD EPYC).", "r²SCAN+rVV10 points of a first look at a cluster (first steps chosen on PET-MAD-S v1.6.0, corrected to them), in the DFT code, 7 runs (51 to 52 atoms): 58 to 165 s each on 8 vCPUs (AMD EPYC).", "r²SCAN+rVV10 points of a first look at a cluster (first steps chosen on PET-OMat-S v1.0.0, corrected to them), in the DFT code, 4 runs (51 to 52 atoms): 78 to 142 s each on 8 vCPUs (AMD EPYC).", "r²SCAN+rVV10 points that relax a cluster (first steps chosen on PET-MAD-S v1.6.0, corrected to them), in the DFT code, 2 runs (52 atoms): 103 to 239 s each on 8 vCPUs (AMD EPYC).", "r²SCAN+rVV10 points that relax a cluster (first steps chosen on PET-OMat-S v1.0.0, corrected to them), in the DFT code, 3 runs (51 to 52 atoms): 126 to 259 s each on 8 vCPUs (AMD EPYC).", "r²SCAN+rVV10 points that relax a cluster, in the DFT code, 7 runs (51 to 52 atoms): 74 to 144 s each on 8 vCPUs (AMD EPYC).", "r²SCAN+rVV10 points that relax a cluster, with the search for lower states (first steps chosen on PET-MAD-S v1.6.0, corrected to them), in the DFT code, 2 runs (52 atoms): 169 to 259 s each on 16 vCPUs (AMD EPYC).", "r²SCAN+rVV10 points that relax a cluster, with the search for lower states, in the DFT code, 4 runs (51 to 52 atoms): 109 to 242 s each on 16 vCPUs (AMD EPYC).", "PBEsol points that relax a cluster, with the search for lower states (first steps chosen on PET-MAD-S v1.6.0, corrected to them), in the DFT code (52 atoms): 133 s on 16 vCPUs (AMD EPYC).", "rev-vdW-DF2 points that relax a cluster, with the search for lower states (first steps chosen on PET-MAD-S v1.6.0, corrected to them), in the DFT code (52 atoms): 137 s on 16 vCPUs (AMD EPYC).", "r²SCAN+rVV10 single points of a cluster lifted off its slab, with the search for lower states, in the DFT code, 2 runs (2 atoms): 39 to 58 s each on 8 vCPUs (AMD EPYC).", "PBEsol points that relax a cluster, with the search for lower states, in the DFT code, 3 runs (51 to 52 atoms): 187 to 323 s each on 16 vCPUs (AMD EPYC).", "rev-vdW-DF2 points that relax a cluster, with the search for lower states, in the DFT code, 2 runs (51 to 52 atoms): 143 to 190 s each on 16 vCPUs (AMD EPYC).", "r²SCAN+rVV10 scan of a sheet's lattice constant in the DFT code (2 atoms): 6 s on 8 vCPUs (AMD EPYC).", "r²SCAN+rVV10 relaxation of a clean slab (50 atoms): 83 s on 16 vCPUs (AMD EPYC).", "test of whether clusters break a slab's bonds, on the learned potential PET-MAD-S v1.6.0 (54 atoms): 347 s on 4 vCPUs (AMD EPYC).", "test of whether clusters break a slab's bonds, on the learned potential PET-OMat-S v1.0.0 (54 atoms): 286 s on 4 vCPUs (AMD EPYC).", "drawing of a cluster's random starts, 14 runs (51 to 56 atoms): 1 to 3 s each on 4 vCPUs (AMD EPYC).", "PBEsol scan of a sheet's lattice constant in the DFT code (2 atoms): 5 s on 8 vCPUs (AMD EPYC).", "PBEsol relaxation of a clean slab, 2 runs (50 atoms): 5 to 56 s each on 16 vCPUs (AMD EPYC).", "rev-vdW-DF2 scan of a sheet's lattice constant in the DFT code (2 atoms): 8 s on 8 vCPUs (AMD EPYC).", "rev-vdW-DF2 relaxation of a clean slab, 2 runs (50 atoms): 7 to 63 s each on 16 vCPUs (AMD EPYC).", "r²SCAN+rVV10 single point of a clean slab, with the search for lower states, in the DFT code (50 atoms): 63 s on 16 vCPUs (AMD EPYC).", "r²SCAN+rVV10 states of a free atom in the DFT code (1 atoms): 25 s on 8 vCPUs (AMD EPYC).", "r²SCAN+rVV10 relaxation of a bulk metal in the DFT code (1 atoms): 9 s on 8 vCPUs (AMD EPYC).", "PBEsol single point of a clean slab, with the search for lower states, in the DFT code (50 atoms): 43 s on 16 vCPUs (AMD EPYC).", "PBEsol states of a free atom in the DFT code (1 atoms): 10 s on 8 vCPUs (AMD EPYC).", "PBEsol relaxation of a bulk metal in the DFT code (1 atoms): 7 s on 8 vCPUs (AMD EPYC).", "rev-vdW-DF2 single point of a clean slab, with the search for lower states, in the DFT code (50 atoms): 51 s on 16 vCPUs (AMD EPYC).", "rev-vdW-DF2 states of a free atom in the DFT code (1 atoms): 18 s on 8 vCPUs (AMD EPYC).", "rev-vdW-DF2 relaxation of a bulk metal in the DFT code (1 atoms): 7 s on 8 vCPUs (AMD EPYC)."]}